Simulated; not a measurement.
{"formula": "La4Ni3Sn", "space_group": "Pmm2", "property": "Bader charges", "method": {"name": "r²SCAN, with Bader's analysis of the density", "program": "our DFT code", "known_error": "In our tests on over 100 crystals, our DFT code's and VASP's mean charges of an element differed by 0.01 e in the median, and by about 0.3 e at most, in perchlorates, where our DFT code's match a calculation with all the electrons."}, "notes": ["Sites are numbered by element in the order of the structure's list, and are given only where an element's atoms differ by 0.05 e or more.", "A Bader charge is not an oxidation state: in a salt it's usually smaller, and in an alloy it also counts how the atoms share the space.", "Our own script averages the atoms' charges, and gives any maximum of the density on a bond between two like atoms of a non-metal or metalloid to those atoms.", "Electrons between the atoms, as in an electride, count as an atom's unless the density has a maximum there.", "The values leave out spin–orbit coupling."], "caution": "The crystal's structure or ground state is in some doubt; see the notes after the results.", "values": {"mean_charges_e": {"La": 1.12, "Ni": -1.08, "Sn": -1.24}, "charges_of_unlike_sites_e": {"La1": 1.26, "La2": 1.12, "La3": 0.95, "La4": 1.14}, "mean_basin_volumes_Å3": {"La": 25.6, "Ni": 21.9, "Sn": 32.8}}, "structure": {"cell": {"a": 4.473, "b": 4.549, "c": 9.871}, "sites": [["La", "1a", 0, 0, 0], ["La", "1b", 0, 0.5, 0.3298], ["La", "1c", 0.5, 0, 0.4973], ["La", "1d", 0.5, 0.5, 0.7672], ["Ni", "1a", 0, 0, 0.6855], ["Ni", "1b", 0, 0.5, 0.5989], ["Ni", "1c", 0.5, 0, 0.2298], ["Sn", "1d", 0.5, 0.5, 0.0958]], "relaxed_in": "r²SCAN", "starting_structure": "a guess, made by putting other elements into a known structure and scaling its cell"}, "ground_state": {"method": "r²SCAN", "program": "our DFT code", "energy_above_hull_meV_per_atom": 80, "magnetic_order": "none"}, "notes_on_the_results": {"notes": ["The remaining notes are on the crystal's structure and ground state.", "The crystal's relaxation moved far from the starting structure."]}, "run_times": {"this_property": ["Our DFT code, r²SCAN single point with Bader charges (8 atoms, 448 k-points): 74 s on 4 vCPUs (AMD EPYC)."]}}